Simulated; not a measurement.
{"material": "I4/mmm TaNi₂(001) on Fm-3m PbSe(100)", "family": "metals on semiconductors and insulators", "design": {"substrate": "PbSe", "film": "TaNi2", "fit": 1}, "method": "One abrupt interface between two stoichiometric slabs in vacuum, at 0 K, with the film strained to the substrate. Indices are on the axes of each space group's standard setting. Each crystal was relaxed beforehand in r²SCAN+rVV10 in VASP. The learned potential PET-MAD ranked its faces and endings, and with D3 chose the arrangement, and but for magnetic metals and some other magnets set the film's thinning and inner displacements and each slab's far face, which DFT holds as they are. r²SCAN+rVV10 in our DFT code (PAW, 480 eV, dipole correction) relaxed up to 6 Å on each side of the interface, and the same atoms of each slab alone, for up to three pairs of endings. The values are those of the pair with the highest work of separation less the cost of its two cuts, which is the potential's less what the bare slabs gain in DFT. Band edges are those of the unstrained bulk crystals in HSE06, plus any spin–orbit shift, lined up by the atoms' potentials in each slab's middle, and followed to the interface along any field there. The spin–orbit shifts of PbSe are HSE06's own, on that build. They're how far the whole zone's edges move, against the mean potential, when the coupling is turned on.", "check_against_measurements": {"summary": "The barriers were compared with published measurements on 249 pairs, whatever face was measured and with a pair's two barriers related by its measured gap, and were 0.45 eV off for electrons and 0.53 for holes (root mean square), with the largest misses on wide gaps. Their differences between two substrates under one metal beat predicting none, though for electrons only narrowly without the gaps of over 5 eV, but those between two metals on one substrate didn't: they were 0.44 eV off against 0.38, though 70% of those measured at 0.2 eV or more had the right sign. The works were compared with those of 62 pairs, mostly from liquid drops on ceramics or glass and then raised by 28% (the median by which the solid metals' calculated surface energies exceed their liquids' measured surface tensions), and were 0.76 J/m² too high on average, most of all on nitrides, SiC and diamond, and their differences were worse than predicting none (1.04 against 0.54 J/m²). The dipole is unchecked. Where two metals' barriers were calculated to differ by 0.65 eV or more, the measured difference was typically a third of that, so a ranking of metals is the calculation's, and may not hold in real contacts. The 25 electron barriers that were calculated at 0.6 eV or less, with 1.5 eV or more for holes, were 0.5 eV too low on average. About a fifth of the library was added after this comparison: most of its magnets, ordered alloys and semimetals, every crystal of over 24 atoms, and those with Pr, Nd or a noble gas. Eleven electron barriers with those metals, seven of them Cr's, were then 0.77 eV off, or 0.43 without Cr on BN, which was 2.2 eV too low. Three more were stopped unfinished.", "properties": {"electron barrier": {"bar": "missed, with an error in a change of substrate of 0.63 eV, against a bar of 0.40 and 1.31 for predicting no change", "least_change_taken_as_resolved": "0.65 eV"}, "hole barrier": {"bar": "missed, with an error in a change of substrate of 0.80 eV, against a bar of 0.40 and 1.71 for predicting no change", "least_change_taken_as_resolved": "0.8 eV"}}, "failed": {"a barrier's change between two metals on one substrate": "an error of 0.44 eV, against a bar of 0.40 and 0.38 for predicting no change", "work of separation": "an error in a change of 1.04 J/m², against a bar of 0.45 and 0.54 for predicting no change"}}, "known_limit": "Against measurements of liquid metals on crystals with a gap, this method's works of separation did worse than predicting no change. They are those of ideal, clean faces, and can be many times the measured ones, above all on diamond, SiC and nitrides. Our DFT code often warns that a k-mesh, which is shifted off Γ, lacks the crystal's symmetry. For 107 bulk crystals with that warning, the HSE06 gaps were within 0.1 eV of VASP's. Its effect on the slabs is untested.", "warnings": ["Nothing tests how far the two crystals would react in time, or whether this interface could be grown. Other faces, endings or oxygen contents can give very different values."], "caution": "Some of these results are doubtful; see the notes after them.", "substrate": {"formula": "PbSe", "space_group": "Fm-3m", "lattice_lengths_A": [6.145, 6.145, 6.145], "face": "(100)", "cells_in_the_ending": 1, "outer_planes_before_relaxing": "PbSe, PbSe at 3.1 Å", "on_the_relaxed_bare_face": "each element's outermost atom lies at a depth of 0.0 Å for Se and 0.0 Å for Pb", "hse06_gap_eV": 0.15, "r2scan_rvv10_gap_without_spin_orbit_coupling_eV": 0.57, "spin_orbit_coupling_included": true, "bare_ionisation_energy_eV": 4.46, "bare_electron_affinity_eV": 4.3}, "film": {"formula": "TaNi2", "space_group": "I4/mmm", "lattice_lengths_A": [3.135, 3.135, 7.807], "face": "(001)", "cells_in_the_ending": 1, "outer_planes_before_relaxing": "Ni, Ta at 1.3 Å, Ni at 2.6 Å", "on_the_relaxed_bare_face": "each element's outermost atom lies at a depth of 0.0 Å for Ni and 1.3 Å for Ta", "note": "The lattice lengths are the unstrained crystal's, and the bare levels the strained film's.", "bare_work_function_eV": 5.17}, "fit": "2 cells of TaNi₂(001) on 1 of PbSe(100), with [110] along [011], in 18.9 Å² and 34 atoms; the film is strained by −2.0% and −2.0% in the plane and +1.6% along its normal", "values": {"electron_barrier_eV": null, "hole_barrier_eV": null, "work_of_separation_J_per_m2": 1.99, "shortest_distance_across_A": 2.37, "interface_dipole_eV": null}, "standard_errors": {"electron_barrier_eV": null, "hole_barrier_eV": null, "interface_dipole_eV": null}, "definitions": {"electron_barrier_eV": "The substrate's conduction edge less the Fermi level.", "hole_barrier_eV": "The Fermi level less the substrate's valence edge.", "work_of_separation_J_per_m2": "The energy to part the interface into two relaxed slabs, with the film still strained.", "shortest_distance_across_A": "The shortest distance between an atom of the substrate and one of the film.", "interface_dipole_eV": "How far joining raises the film's levels against the substrate's, from where a common vacuum level puts them.", "standard_errors": "Rough allowances for tied endings, a field in a slab, charge in r²SCAN's bands or a semimetal's gap on the k-mesh. They aren't statistical, and leave out the method's own error."}, "search": ["the learned potential PET-MAD, with D3's dispersion, relaxed 32 placings, and has a work of separation of 1.99 J/m² for this one", "PbSe ends, before relaxing and in one cell of its face, in PbSe, PbSe at 3.1 Å", "TaNi₂ ends, before relaxing and in one cell of its face, in Ni, Ta at 1.3 Å, Ni at 2.6 Å"], "other_endings": [], "bonding": "shortest distance across 2.37 Å (Ni–Se, the film's atom first); contacts within 1.17 times their covalent radii and 0.7 Å of both atoms' shortest: Ni–Se 10.6 per nm² at 2.37–2.39 Å, Ni–Pb 10.6 per nm² at 2.74 Å, Ta–Se 5.3 per nm² at 2.90 Å", "structure": {"cell_A": [[4.345, 0.0, 0.0], [0.0, 4.345, 0.0], [0.0, 0.0, 48.0]], "symbols": "Pb Se Pb Se Pb Se Pb Se Pb Se Pb Se Pb Se Pb Se Ni Ta Ni Ni Ta Ni Ni Ta Ni Ni Ta Ni Ni Ta Ni Ni Ta Ni", "substrate_atoms": 16, "positions_from_the_learned_potential_A": [[2.17, 2.17, 6.98], [4.34, 4.34, 6.96], [4.34, 4.34, 9.86], [2.17, 2.17, 9.87], [2.17, 2.17, 13.07], [0.0, 0.0, 13.07], [0.0, 0.0, 16.14], [2.17, 2.17, 16.14], [2.17, 2.17, 19.22], [0.0, 0.0, 19.22], [0.0, 0.0, 22.29], [2.17, 2.17, 22.29], [2.18, 2.07, 25.26], [0.01, 0.04, 25.21], [0.18, 2.67, 28.38], [2.35, 0.5, 28.59], [3.49, 3.8, 41.04], [3.49, 1.63, 39.76], [3.5, 3.8, 38.38], [3.5, 1.63, 37.1], [3.5, 3.81, 35.78], [3.58, 1.71, 34.44], [3.4, 3.9, 33.17], [3.56, 1.69, 31.85], [3.36, 3.94, 30.53], [1.32, 1.63, 41.04], [1.32, 3.8, 39.76], [1.32, 1.63, 38.38], [1.33, 3.81, 37.1], [1.33, 1.63, 35.78], [1.25, 3.73, 34.44], [1.43, 1.54, 33.17], [1.27, 3.74, 31.85], [1.47, 1.49, 30.54]], "relaxed_positions_A": [[2.17, 2.17, 6.98], [4.34, 4.34, 6.96], [4.34, 4.34, 9.86], [2.17, 2.17, 9.87], [2.17, 2.17, 13.07], [0.0, 0.0, 13.07], [0.0, 0.0, 16.14], [2.17, 2.17, 16.14], [2.17, 2.17, 19.22], [0.0, 0.0, 19.22], [0.0, 0.0, 22.29], [2.17, 2.17, 22.29], [2.16, 2.14, 25.23], [-0.02, -0.04, 25.24], [-0.37, 2.14, 28.26], [1.97, 0.09, 28.96], [3.61, 3.93, 41.0], [3.61, 1.75, 39.73], [3.61, 3.93, 38.34], [3.62, 1.76, 37.07], [3.62, 3.93, 35.74], [3.58, 1.72, 34.4], [3.67, 3.87, 33.1], [3.58, 1.72, 31.84], [3.68, 3.76, 30.45], [1.43, 1.75, 41.0], [1.43, 3.92, 39.73], [1.44, 1.76, 38.34], [1.44, 3.93, 37.07], [1.44, 1.76, 35.74], [1.48, 3.98, 34.37], [1.39, 1.82, 33.1], [1.46, 3.95, 31.77], [1.26, 1.84, 30.43]], "largest_force_eV_per_A": 0.032}, "notes_on_the_results": {"warnings": ["Spin–orbit coupling may close or invert PbSe's gap, so its edges may be out by a few tenths of an eV.", "The joined cell has rearranged, moving an atom of Pb in PbSe by 2.2 Å, and another search could end elsewhere.", "The comparison with measurements had no search of the whole zone, and took every spin–orbit shift from r²SCAN, so it doesn't test how the edges of PbSe are found here."], "why_null": "Values of electron_barrier_eV, hole_barrier_eV and interface_dipole_eV that aren't known to be sound are left out."}, "run_times": ["structure search with the learned potential PET-MAD and D3 (34 atoms): 91 s on 16 vCPUs (AMD EPYC).", "r²SCAN+rVV10 potentials and edges of a bulk crystal in our DFT code (2 atoms): 4 s on 16 vCPUs (AMD EPYC).", "HSE06 band edges of a bulk crystal in our DFT code (2 atoms): 6 s on 16 vCPUs (AMD EPYC).", "r²SCAN+rVV10 relaxation of a slab in our DFT code, 3 runs (16 to 34 atoms): 42 to 201 s each on 16 vCPUs (AMD EPYC, Intel Xeon).", "r²SCAN+rVV10 single point of a slab in our DFT code, 3 runs (16 to 34 atoms): 17 to 84 s each on 16 vCPUs (AMD EPYC).", "HSE06 band edges of PbSe, at listed points and over the zone, in our DFT code (2 atoms): 9 s on 16 vCPUs (Intel Xeon).", "HSE06 band edges of PbSe over the zone, without and with spin–orbit coupling, each started from r²SCAN, in our DFT code (2 atoms): 41 s on 16 vCPUs (Intel Xeon)."]}